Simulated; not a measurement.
{"material": "P-4m2 CdZnTe₂(112) [zincblende (110)] on P2₁/m ZrS₃(001)", "family": "junctions of semiconductors and insulators", "design": {"substrate": "ZrS3", "film": "CdZnTe2", "fit": 1}, "method": "One abrupt interface between two stoichiometric slabs in vacuum, at 0 K, with the film strained to the substrate. Indices are on the axes of each space group's standard setting. Each crystal was relaxed beforehand in r²SCAN+rVV10 in VASP. The learned potential PET-MAD ranked its faces and endings, and with D3 chose the arrangement, and but for magnetic metals and some other magnets set the film's thinning and inner displacements and each slab's far face, which DFT holds as they are. r²SCAN+rVV10 in our DFT code (PAW, 480 eV, dipole correction) relaxed up to 6 Å on each side of the interface, and the same atoms of each slab alone, for up to three pairs of endings. The values are those of the pair with the highest work of separation less the cost of its two cuts, which is the potential's less what the bare slabs gain in DFT. Band edges are those of the unstrained bulk crystals in HSE06, plus any spin–orbit shift from r²SCAN in VASP, lined up by the atoms' potentials in each slab's middle, and followed to the interface along any field there.", "check_against_measurements": {"summary": "The valence offsets were compared with published measurements on 103 pairs, whatever face was measured, and the conduction offsets on 40, many of them derived from measured gaps. They were 0.91 and 0.93 eV off (root mean square). Half of the valence offsets were within 0.38 eV, but 19 missed by over 1 eV, and the worst by 3.9 eV. Sorted afterwards, those with a face that is said to be made neutral by a partly filled plane, or with a warning of a field, did no better than predicting no change, and those with a gap of over 6 eV were about 1.2 eV off. The work and the dipole are unchecked. About a fifth of the library was added after this comparison: most of its magnets, ordered alloys and semimetals, every crystal of over 24 atoms, and those with Pr, Nd or a noble gas.", "properties": {"valence offset": {"bar": "missed, with a mean error in a change of 0.92 eV, against a bar of 0.35 and 1.76 for predicting no change", "least_change_taken_as_resolved": "0.95 eV"}, "conduction offset": {"bar": "missed, with a mean error in a change of 0.70 eV, against a bar of 0.35 and 1.42 for predicting no change", "least_change_taken_as_resolved": "0.95 eV"}}}, "warnings": ["CdZnTe₂ is a small ordered cell, which stands for a crystal whose mixed atoms are usually disordered. Its gap and band edges may differ from a random one's by a few tenths of an eV.", "Nothing tests how far the two crystals would react in time, or whether this interface could be grown. Other faces, endings or oxygen contents can give very different values."], "substrate": {"formula": "ZrS3", "space_group": "P2_1/m", "lattice_lengths_A": [5.143, 3.637, 9.022], "face": "(001)", "cells_in_the_ending": 1, "outer_planes_before_relaxing": "S₂, Zr at 1.6 Å, S at 2.5 Å", "on_the_relaxed_bare_face": "each element's outermost atom lies at a depth of 0.0 Å for S and 1.6 Å for Zr", "hse06_gap_eV": 1.97, "r2scan_rvv10_gap_without_spin_orbit_coupling_eV": 1.43, "spin_orbit_coupling_included": true, "bare_ionisation_energy_eV": 6.6, "bare_electron_affinity_eV": 4.64}, "film": {"formula": "CdZnTe2", "space_group": "P-4m2", "lattice_lengths_A": [4.431, 4.431, 6.381], "face": "(112)", "cells_in_the_ending": 1, "outer_planes_before_relaxing": "CdZnTe₂, CdZnTe₂ at 2.3 Å", "on_the_relaxed_bare_face": "each element's outermost atom lies at a depth of 0.0 Å for Te, 0.8 Å for Cd and 0.9 Å for Zn", "note": "The lattice lengths are the unstrained crystal's, and the bare levels the strained film's.", "hse06_gap_eV": 1.53, "r2scan_rvv10_gap_without_spin_orbit_coupling_eV": 1.36, "spin_orbit_coupling_included": true, "bare_ionisation_energy_eV": 5.36, "bare_electron_affinity_eV": 3.83}, "fit": "1 cell of CdZnTe₂(112) on 3 of ZrS₃(001), with [1-10] along [1-10], in 56.1 Å² and 112 atoms; the film is strained by +0.5% and −0.4% in the plane and +0.0% along its normal", "values": {"valence_offset_eV": 1.27, "conduction_offset_eV": 0.83, "work_of_separation_J_per_m2": 0.22, "shortest_distance_across_A": 3.75, "interface_dipole_eV": 0.03, "alignment": "staggered (type II), with the lower conduction edge in ZrS₃ and the higher valence edge in CdZnTe₂"}, "standard_errors": {}, "definitions": {"valence_offset_eV": "The film's valence edge less the substrate's.", "conduction_offset_eV": "The film's conduction edge less the substrate's.", "work_of_separation_J_per_m2": "The energy to part the interface into two relaxed slabs, with the film still strained.", "shortest_distance_across_A": "The shortest distance between an atom of the substrate and one of the film.", "interface_dipole_eV": "How far joining raises the film's levels against the substrate's, from where a common vacuum level puts them."}, "search": ["the learned potential PET-MAD, with D3's dispersion, relaxed 32 placings, and has a work of separation of 0.23 J/m² for this one", "ZrS₃ ends, before relaxing and in one cell of its face, in S₂, Zr at 1.6 Å, S at 2.5 Å", "CdZnTe₂ ends, before relaxing and in one cell of its face, in CdZnTe₂, CdZnTe₂ at 2.3 Å", "CdZnTe₂'s indices are on its ordered cell's axes, and its (112) is the (110) face of its parent zincblende"], "other_endings": [], "bonding": "shortest distance across 3.75 Å (Te–S, the film's atom first); contacts within 1.17 times their covalent radii and 0.7 Å of both atoms' shortest: none", "structure": {"cell_A": [[3.637, 5.143, 0.0], [-7.273, 5.143, 0.0], [0.0, 0.0, 61.44]], "symbols": "S S Zr S S Zr S S S S Zr S S Zr S S S S Zr S S Zr S S S S Zr S S Zr S S S S Zr S S Zr S S S S Zr S S Zr S S S S Zr S S Zr S S S S Zr S S Zr S S S S Zr S S Zr S S Te Cd Zn Te Te Cd Zn Te Te Cd Zn Te Te Cd Zn Te Te Cd Zn Te Te Cd Zn Te Te Cd Zn Te Te Cd Zn Te Te Cd Zn Te Te Cd Zn Te", "substrate_atoms": 72, "positions_from_the_learned_potential_A": [[-6.36, 5.06, 6.96], [-2.73, 7.12, 6.96], [-0.91, 6.09, 8.53], [-4.55, 3.52, 9.44], [-2.73, 6.08, 10.4], [-2.73, 8.66, 11.31], [-0.91, 7.62, 12.87], [-4.55, 4.54, 12.89], [-2.73, 6.23, 15.91], [-2.73, 8.29, 15.93], [-0.91, 7.25, 17.49], [-4.55, 4.68, 18.38], [-2.73, 7.25, 19.36], [-6.36, 4.68, 20.25], [-4.55, 3.64, 21.81], [-0.91, 5.7, 21.83], [-2.73, 7.39, 24.85], [-2.73, 9.46, 24.87], [-4.55, 3.27, 26.43], [-0.91, 5.85, 27.34], [-2.72, 8.42, 28.3], [-2.73, 5.85, 29.2], [-4.55, 4.82, 30.79], [-0.89, 6.87, 30.78], [0.91, 5.06, 6.96], [0.9, 1.98, 6.96], [-4.55, 6.09, 8.53], [-4.55, 8.66, 9.44], [-6.37, 6.08, 10.4], [0.91, 3.52, 11.31], [-4.55, 7.62, 12.87], [2.73, 4.54, 12.89], [-6.36, 6.23, 15.91], [0.91, 3.15, 15.93], [-4.55, 7.25, 17.49], [2.73, 4.68, 18.38], [0.91, 2.11, 19.36], [0.91, 4.68, 20.25], [-4.55, 8.78, 21.81], [-4.55, 5.7, 21.83], [0.91, 2.25, 24.85], [0.91, 4.31, 24.87], [-4.55, 8.42, 26.43], [-4.54, 5.84, 27.34], [0.91, 3.27, 28.3], [-6.36, 5.85, 29.2], [2.74, 4.8, 30.77], [-4.55, 6.88, 30.78], [-2.73, 5.06, 6.96], [-2.73, 1.98, 6.96], [-0.91, 0.95, 8.53], [-0.91, 3.52, 9.44], [0.91, 6.08, 10.4], [-2.73, 3.52, 11.31], [-0.91, 2.47, 12.87], [-0.91, 4.54, 12.89], [0.91, 6.23, 15.91], [-2.73, 3.15, 15.93], [-0.91, 2.11, 17.49], [-0.91, 4.68, 18.38], [-2.73, 2.11, 19.36], [-2.73, 4.68, 20.25], [-0.91, 3.64, 21.81], [2.73, 5.7, 21.83], [-2.73, 2.25, 24.85], [-2.73, 4.31, 24.87], [-0.91, 3.27, 26.43], [-0.91, 0.7, 27.34], [-2.73, 3.27, 28.3], [0.92, 5.84, 29.2], [-0.91, 4.8, 30.74], [-0.91, 1.73, 30.79], [-5.9, 4.79, 54.48], [0.1, 1.95, 53.67], [-3.48, 4.5, 53.63], [-2.58, 2.18, 54.32], [-2.27, 6.16, 52.05], [-3.22, 8.83, 52.08], [0.39, 6.2, 52.05], [1.24, 3.7, 51.85], [-2.32, 2.3, 49.86], [-3.3, 4.93, 49.75], [0.33, 2.36, 49.75], [-6.11, 4.98, 49.66], [1.28, 3.61, 47.61], [0.31, 6.24, 47.51], [-3.34, 8.81, 47.52], [-2.5, 6.29, 47.42], [-6.03, 4.92, 45.38], [0.27, 2.41, 45.28], [-3.37, 4.98, 45.28], [-2.54, 2.46, 45.19], [-2.43, 6.23, 43.14], [-3.4, 8.86, 43.04], [0.23, 6.29, 43.05], [1.07, 3.77, 42.95], [-2.46, 2.39, 40.91], [-3.43, 5.03, 40.81], [0.2, 2.45, 40.81], [-6.24, 5.07, 40.72], [1.13, 3.67, 38.65], [0.16, 6.3, 38.61], [-3.49, 8.9, 38.6], [-2.65, 6.38, 38.48], [-6.16, 5.02, 36.47], [0.15, 2.52, 36.22], [-3.52, 5.08, 36.3], [-2.67, 2.55, 36.31], [-2.66, 6.07, 34.05], [-3.75, 8.55, 34.57], [-0.17, 6.02, 34.7], [0.9, 3.82, 33.88]], "relaxed_positions_A": [[-6.36, 5.06, 6.96], [-2.73, 7.12, 6.96], [-0.91, 6.09, 8.53], [-4.55, 3.52, 9.44], [-2.73, 6.08, 10.4], [-2.73, 8.66, 11.31], [-0.91, 7.62, 12.87], [-4.55, 4.54, 12.89], [-2.73, 6.23, 15.91], [-2.73, 8.29, 15.93], [-0.91, 7.25, 17.49], [-4.55, 4.68, 18.38], [-2.73, 7.25, 19.36], [-6.36, 4.68, 20.25], [-4.55, 3.64, 21.81], [-0.91, 5.7, 21.83], [-2.73, 7.39, 24.85], [-2.73, 9.46, 24.87], [-4.55, 3.27, 26.43], [-0.91, 5.85, 27.33], [-2.73, 8.42, 28.3], [-2.73, 5.85, 29.2], [-4.55, 4.82, 30.77], [-0.9, 6.87, 30.78], [0.91, 5.06, 6.96], [0.9, 1.98, 6.96], [-4.55, 6.09, 8.53], [-4.55, 8.66, 9.44], [-6.37, 6.08, 10.4], [0.91, 3.52, 11.31], [-4.55, 7.62, 12.87], [2.73, 4.54, 12.89], [-6.36, 6.23, 15.91], [0.91, 3.15, 15.93], [-4.55, 7.25, 17.49], [2.73, 4.68, 18.38], [0.91, 2.11, 19.36], [0.91, 4.68, 20.25], [-4.55, 8.78, 21.81], [-4.55, 5.7, 21.83], [0.91, 2.25, 24.85], [0.91, 4.31, 24.87], [-4.55, 8.42, 26.43], [-4.55, 5.85, 27.33], [0.91, 3.27, 28.3], [-6.36, 5.85, 29.2], [2.74, 4.8, 30.75], [-4.54, 6.88, 30.77], [-2.73, 5.06, 6.96], [-2.73, 1.98, 6.96], [-0.91, 0.95, 8.53], [-0.91, 3.52, 9.44], [0.91, 6.08, 10.4], [-2.73, 3.52, 11.31], [-0.91, 2.47, 12.87], [-0.91, 4.54, 12.89], [0.91, 6.23, 15.91], [-2.73, 3.15, 15.93], [-0.91, 2.11, 17.49], [-0.91, 4.68, 18.38], [-2.73, 2.11, 19.36], [-2.73, 4.68, 20.25], [-0.91, 3.64, 21.81], [2.73, 5.7, 21.83], [-2.73, 2.25, 24.85], [-2.73, 4.31, 24.87], [-0.91, 3.27, 26.43], [-0.91, 0.71, 27.33], [-2.73, 3.27, 28.3], [0.91, 5.84, 29.2], [-0.92, 4.8, 30.74], [-0.92, 1.72, 30.79], [-5.92, 4.78, 54.49], [0.08, 1.95, 53.68], [-3.49, 4.5, 53.64], [-2.59, 2.18, 54.33], [-2.29, 6.16, 52.06], [-3.23, 8.82, 52.09], [0.37, 6.2, 52.05], [1.22, 3.69, 51.86], [-2.34, 2.3, 49.87], [-3.31, 4.93, 49.76], [0.31, 2.36, 49.76], [-6.12, 4.98, 49.67], [1.26, 3.61, 47.62], [0.29, 6.24, 47.52], [-3.36, 8.81, 47.53], [-2.52, 6.29, 47.43], [-6.05, 4.92, 45.38], [0.26, 2.41, 45.29], [-3.39, 4.97, 45.29], [-2.55, 2.45, 45.2], [-2.44, 6.23, 43.15], [-3.41, 8.86, 43.05], [0.21, 6.28, 43.06], [1.05, 3.76, 42.96], [-2.48, 2.39, 40.91], [-3.45, 5.02, 40.82], [0.18, 2.45, 40.82], [-6.26, 5.07, 40.73], [1.12, 3.66, 38.65], [0.16, 6.29, 38.62], [-3.49, 8.9, 38.61], [-2.65, 6.38, 38.49], [-6.16, 5.02, 36.47], [0.16, 2.52, 36.23], [-3.51, 5.07, 36.32], [-2.66, 2.55, 36.32], [-2.66, 6.07, 34.05], [-3.75, 8.53, 34.61], [-0.17, 6.01, 34.72], [0.9, 3.82, 33.87]], "largest_force_eV_per_A": 0.016}, "run_times": ["structure search with the learned potential PET-MAD and D3 (112 atoms): 197 s on 16 vCPUs (AMD EPYC).", "r²SCAN+rVV10 potentials and edges of a bulk crystal in our DFT code, 2 runs (4 to 8 atoms): 5 to 8 s each on 16 vCPUs (AMD EPYC).", "HSE06 band edges of a bulk crystal in our DFT code, 2 runs (4 to 8 atoms): 8 to 9 s each on 16 vCPUs (AMD EPYC).", "r²SCAN+rVV10 relaxation of a slab in our DFT code, 3 runs (40 to 112 atoms): 27 to 177 s each on 16 vCPUs (AMD EPYC).", "r²SCAN+rVV10 single point of a slab in our DFT code, 3 runs (40 to 112 atoms): 92 to 297 s each on 16 vCPUs (AMD EPYC, Intel Xeon)."]}